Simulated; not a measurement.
{"material": "amorphous Si₆₄Y₃₆ oxynitride with 7% N", "family": "silicate, aluminate and oxynitride glasses", "design": {"Al": 0, "Mg": 0, "Sr": 0, "La": 0, "Y": 36, "Sc": 0, "Ta": 0, "Ti": 0, "nitrogen": 7}, "nominal_atomic_percent": {"Si": 23.2, "Y": 13.05, "O": 59.28, "N": 4.46}, "method": "One small cell of this glass, which a learned potential quenched from the melt. r²SCAN in the DFT code relaxed the atoms without spin, in a cell whose volume the potential had set, and HSE06 was run on the result. A gap lies between a cell's highest filled and lowest empty levels at Γ, so tail and defect states count. The formation energy is from the elements' crystals and O₂ and N₂ molecules, with no correction. The quench is many orders of magnitude faster than any real melt's, and the glass has no hydrogen or pores, so a deposited film may be denser or lighter. This composition may crystallise, unmix or lose nitrogen when it is really melted.", "check_against_measurements": "None of these values has been checked against measurements.", "atoms_in_the_cell": {"N": 3, "O": 48, "Si": 18, "Y": 11}, "shows_crystalline_order": false, "formation_energy_ev_per_atom": -3.116, "r2scan_gap_ev": 4.685, "hse06_gap_ev": 5.622, "relaxation": {"converged": true, "steps": 9, "energy_change_ev": -0.137, "largest_force_left_ev_per_angstrom": 0.021}, "structure_from_the_learned_potential": {"cubic_cell_side_angstrom": 10.324, "positions_angstrom": {"N": [[2.705, 5.069, 9.55], [3.208, 7.687, 0.339], [5.251, 6.33, 9.415]], "O": [[3.626, 9.477, 6.391], [5.865, 2.681, 4.676], [1.356, 0.268, 2.256], [6.675, 0.461, 2.438], [9.137, 0.471, 1.589], [3.912, 10.176, 1.351], [5.423, 9.986, 4.707], [5.649, 0.751, 7.183], [2.89, 7.957, 3.148], [7.741, 7.265, 9.78], [7.22, 1.341, 10.25], [2.47, 2.705, 8.253], [0.63, 9.607, 5.226], [5.685, 8.917, 10.207], [4.649, 6.346, 5.285], [9.803, 7.061, 3.722], [4.235, 4.509, 7.346], [3.56, 3.963, 4.294], [6.073, 8.438, 6.824], [1.376, 9.246, 7.711], [1.954, 3.623, 1.998], [0.866, 1.785, 0.321], [7.977, 2.702, 2.042], [7.77, 0.891, 4.799], [7.606, 6.239, 5.53], [0.321, 9.425, 10.315], [6.073, 6.902, 1.566], [0.669, 1.367, 6.887], [6.916, 4.89, 2.94], [4.699, 3.014, 2.227], [4.705, 3.13, 9.625], [1.184, 6.455, 1.644], [10.131, 6.755, 6.917], [7.474, 8.684, 3.929], [1.534, 5.375, 3.902], [3.558, 9.768, 9.034], [3.476, 1.445, 3.762], [8.491, 3.464, 4.468], [9.654, 4.739, 2.413], [9.812, 5.888, 9.734], [1.155, 3.941, 6.25], [10.194, 3.466, 8.39], [7.719, 5.265, 8.07], [7.593, 4.573, 0.219], [9.27, 9.529, 7.247], [3.61, 5.669, 2.206], [7.626, 2.874, 6.719], [3.142, 7.324, 7.947]], "Si": [[8.243, 4.006, 2.91], [5.312, 9.76, 6.357], [2.721, 7.081, 1.841], [8.221, 5.647, 9.557], [6.187, 7.4, 0.044], [3.56, 6.521, 9.419], [0.285, 5.987, 2.949], [1.035, 2.845, 7.455], [2.7, 4.565, 3.036], [3.563, 3.865, 8.695], [6.852, 10.164, 3.91], [4.097, 9.176, 0.151], [0.313, 0.361, 0.985], [7.733, 1.218, 1.423], [7.393, 2.426, 5.204], [0.357, 10.133, 6.722], [4.509, 2.663, 3.809], [2.954, 8.972, 7.788]], "Y": [[2.463, 9.858, 3.974], [5.591, 4.623, 1.022], [6.215, 6.787, 3.824], [9.207, 4.784, 6.534], [2.925, 1.698, 1.38], [6.467, 2.179, 8.495], [2.762, 5.533, 5.999], [9.962, 8.03, 8.876], [0.673, 4.105, 0.089], [9.015, 8.025, 5.451], [5.936, 6.266, 7.084]]}}, "structure_relaxed_by_dft": {"cubic_cell_side_angstrom": 10.324, "positions_angstrom": {"N": [[2.695, 5.065, 9.552], [3.23, 7.695, 0.343], [5.252, 6.3, 9.418]], "O": [[3.631, 9.426, 6.382], [5.856, 2.673, 4.666], [1.354, 0.234, 2.272], [6.664, 0.498, 2.458], [9.121, 0.381, 1.583], [3.945, 10.185, 1.337], [5.399, 9.986, 4.694], [5.611, 0.741, 7.167], [2.842, 7.993, 3.126], [7.743, 7.249, 9.772], [7.207, 1.342, 10.284], [2.458, 2.712, 8.316], [0.616, 9.615, 5.26], [5.704, 8.917, 10.189], [4.647, 6.386, 5.268], [9.859, 7.094, 3.787], [4.182, 4.54, 7.305], [3.567, 3.977, 4.245], [6.123, 8.445, 6.794], [1.39, 9.242, 7.727], [1.949, 3.633, 1.962], [0.847, 1.76, 0.349], [8.089, 2.674, 2.05], [7.748, 0.88, 4.83], [7.599, 6.248, 5.51], [0.366, 9.389, 0.013], [6.074, 6.894, 1.549], [0.69, 1.378, 6.898], [6.906, 4.855, 2.915], [4.717, 2.99, 2.189], [4.756, 3.18, 9.547], [1.157, 6.47, 1.647], [10.083, 6.781, 6.93], [7.462, 8.694, 3.922], [1.532, 5.377, 3.888], [3.585, 9.762, 9.028], [3.471, 1.456, 3.759], [8.468, 3.472, 4.485], [9.634, 4.779, 2.447], [9.804, 5.857, 9.726], [1.176, 3.97, 6.302], [10.192, 3.45, 8.399], [7.732, 5.281, 8.053], [7.575, 4.545, 0.187], [9.284, 9.545, 7.292], [3.586, 5.689, 2.197], [7.607, 2.856, 6.735], [3.151, 7.312, 7.954]], "Si": [[8.251, 3.993, 2.923], [5.309, 9.743, 6.337], [2.7, 7.098, 1.832], [8.213, 5.63, 9.55], [6.19, 7.395, 0.026], [3.561, 6.512, 9.437], [0.278, 6.017, 2.963], [1.051, 2.854, 7.474], [2.68, 4.572, 3.003], [3.564, 3.883, 8.673], [6.839, 10.168, 3.917], [4.119, 9.188, 0.149], [0.311, 0.331, 0.997], [7.747, 1.201, 1.443], [7.382, 2.422, 5.218], [0.364, 10.141, 6.761], [4.519, 2.671, 3.768], [2.968, 8.957, 7.791]], "Y": [[2.435, 9.865, 4.009], [5.592, 4.647, 0.994], [6.243, 6.782, 3.811], [9.209, 4.815, 6.533], [2.899, 1.678, 1.414], [6.473, 2.125, 8.5], [2.788, 5.545, 5.946], [9.963, 8.027, 8.894], [0.667, 4.093, 0.066], [8.989, 8.071, 5.486], [5.93, 6.28, 7.075]]}}, "run_times": ["a learned potential's quench at 7 K/ps in LAMMPS, 4 melts to a run, 4 runs (400 atoms): 3,558 to 5,885 s each on 4 vCPUs (AMD EPYC).", "a learned potential's quench of 6 small cells in LAMMPS (80 atoms): 373 s on 4 vCPUs (AMD EPYC).", "r²SCAN relaxation, 6 runs (80 atoms): 33 to 110 s each on 16 vCPUs (Intel Xeon).", "r²SCAN single point, 6 runs (80 atoms): 7 to 18 s each on 16 vCPUs (Intel Xeon).", "HSE06 single point, 6 runs (80 atoms): 16 to 38 s each on 16 vCPUs (Intel Xeon)."]}